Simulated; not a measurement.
{"formula": "Y5RuBi2", "space_group": "Pnma", "property": "orbital make-up of the electronic states", "method": {"name": "r²SCAN+rVV10, with Löwdin's projections of the states", "program": "our DFT code", "known_error": "In our tests on 61 crystals, our DFT code and VASP agreed within 0.05 eV on a centre and 1 point on a share nine times in ten, but another choice of orbitals often changes a share by 10 to 60% of itself, and typically moves a centre by 0.1 eV, or by 0.3 for an early metal's d and 0.7 for a metal's p."}, "notes": ["Our DFT code projects the states on free atoms' orbitals, made orthogonal by Löwdin's method, and our own script averages over energy, so counts and shares are approximate.", "The values leave out spin–orbit coupling."], "caution": "The crystal's structure or ground state is in some doubt; see the notes after the results.", "values": {"filled_shells": null, "shares_at_the_fermi_level_percent": null}, "structure": {"cell": {"a": 12.386, "b": 8.957, "c": 7.981}, "sites": [["Y", "4c", 0.003, 0.25, 0.0519], ["Y", "4c", 0.1912, 0.25, 0.6227], ["Y", "4c", 0.294, 0.25, 0.157], ["Y", "8d", 0.0661, 0.5394, 0.324], ["Ru", "4c", 0.0099, 0.25, 0.4284], ["Bi", "8d", 0.1722, 0.0076, 0.9315]], "relaxed_in": "r²SCAN+rVV10", "starting_structure": "a guess, made by putting other elements into another crystal's structure, and relaxing or resizing it with learned potentials"}, "ground_state": {"method": "r²SCAN+rVV10", "program": "our DFT code", "energy_above_hull_meV_per_atom": 0, "magnetic_order": "ferromagnetic", "kind_of_order_is_decided_in_this_method": false}, "notes_on_the_results": {"notes": ["A run for this analysis departs from the ground state's: a moment differs by 0.22 μB. So one of the two isn't converged, or they are in different states. For that reason its figures, which follow, don't count as the crystal's values. Filled states per atom, of the shells that this analysis covers, with their centre, and in brackets their mean energies around the 10% and the 90% mark: Y 4d, 2.0 electrons at −1.92 eV (−4.97 to −0.22); Ru 4d, 7.5 electrons at −2.05 eV (−2.59 to −1.58); Bi 6s, 1.6 electrons at −11.43 eV (−11.73 to −10.66); Bi 6p, 3.8 electrons at −3.02 eV (−4.30 to −1.71). Energies are from the Fermi level, and states are counted down to −12 eV, or −17 for Y 4d, Bi 6s and Bi 6p. A shell may have gaps between its marks, and a little weight in a distant band can pull either one far out. The d shell of Y is wide enough to take in part of its neighbours' states, so its count can be too high.", "A run for this analysis departs from the ground state's: a moment differs by 0.22 μB. So one of the two isn't converged, or they are in different states. For that reason its figures, which follow, don't count as the crystal's values. States at the Fermi level, per eV and per atom of each element: Y 4d 0.928, Ru 4d 0.289, Bi 6s 0.012 and Bi 6p 0.136. So the states there are 74% Y 4d, 5% Ru 4d, 4% Bi 6p and 17% in other orbitals. The d shell of Y is wide enough to take in part of its neighbours' states, so its share can be too high. All the states, of both spins, per eV and atom: 0.784 at the Fermi level. Below it they average 0.778 over 0.3 eV and 0.419 over 1.5 eV, and above it 0.819 and 0.807. Within 1.5 eV of the Fermi level, and averaged over about 0.1 eV, that density is highest (1.19) at +1.15 eV. It is lowest (0.009) at −1.25 eV.", "The remaining notes are on the crystal's structure and ground state.", "The magnetic order is undecided, since the lowest states are too close to rank with confidence. DFT often gives a metal weak moments that the real one lacks, so this one's may not be real.", "The moments vanish in a run with spin–orbit coupling, so the magnetic order that is given may exist only without it."]}, "run_times": {"this_property": ["Our DFT code, r²SCAN+rVV10 single point with density of states, 4 runs (32 atoms, 432-point k-mesh for the density of states, spin-polarised): from 6.5 min (60 k-points) to 33 min (210 k-points) on 16 vCPUs, summing to 86 min."]}}